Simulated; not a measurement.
{"material": "P6₃/mmc Hf₂S(0001) on R-3c In₅Cl₉(10-11)", "family": "metals on semiconductors and insulators", "design": {"substrate": "In5Cl9", "film": "Hf2S", "fit": 1}, "method": "One abrupt interface between two stoichiometric slabs in vacuum, at 0 K, with the film strained to the substrate. Indices are on the axes of each space group's standard setting. Each crystal was relaxed beforehand in r²SCAN+rVV10 in VASP. The learned potential PET-MAD ranked its faces and endings, and with D3 chose the arrangement, and but for magnetic metals and some other magnets set the film's thinning and inner displacements and each slab's far face, which DFT holds as they are. r²SCAN+rVV10 in our DFT code (PAW, 480 eV, dipole correction) relaxed up to 6 Å on each side of the interface, and the same atoms of each slab alone, for up to three pairs of endings. The values are those of the pair with the highest work of separation less the cost of its two cuts, which is the potential's less what the bare slabs gain in DFT. Band edges are those of the unstrained bulk crystals in HSE06, plus any spin–orbit shift from r²SCAN in VASP, lined up by the atoms' potentials in each slab's middle, and followed to the interface along any field there.", "check_against_measurements": {"summary": "The barriers were compared with published measurements on 249 pairs, whatever face was measured and with a pair's two barriers related by its measured gap, and were 0.45 eV off for electrons and 0.53 for holes (root mean square), with the largest misses on wide gaps. Their differences between two substrates under one metal beat predicting none, though for electrons only narrowly without the gaps of over 5 eV, but those between two metals on one substrate didn't: they were 0.44 eV off against 0.38, though 70% of those measured at 0.2 eV or more had the right sign. The works were compared with those of 62 pairs, mostly from liquid drops on ceramics or glass and then raised by 28% (the median by which the solid metals' calculated surface energies exceed their liquids' measured surface tensions), and were 0.76 J/m² too high on average, most of all on nitrides, SiC and diamond, and their differences were worse than predicting none (1.04 against 0.54 J/m²). The dipole is unchecked. Where two metals' barriers were calculated to differ by 0.65 eV or more, the measured difference was typically a third of that, so a ranking of metals is the calculation's, and may not hold in real contacts. The 25 electron barriers that were calculated at 0.6 eV or less, with 1.5 eV or more for holes, were 0.5 eV too low on average. About a fifth of the library was added after this comparison: most of its magnets, ordered alloys and semimetals, every crystal of over 24 atoms, and those with Pr, Nd or a noble gas. Eleven electron barriers with those metals, seven of them Cr's, were then 0.77 eV off, or 0.43 without Cr on BN, which was 2.2 eV too low. Three more were stopped unfinished.", "properties": {"electron barrier": {"bar": "missed, with an error in a change of substrate of 0.63 eV, against a bar of 0.40 and 1.31 for predicting no change", "least_change_taken_as_resolved": "0.65 eV"}, "hole barrier": {"bar": "missed, with an error in a change of substrate of 0.80 eV, against a bar of 0.40 and 1.71 for predicting no change", "least_change_taken_as_resolved": "0.8 eV"}}, "failed": {"a barrier's change between two metals on one substrate": "an error of 0.44 eV, against a bar of 0.40 and 0.38 for predicting no change", "work of separation": "an error in a change of 1.04 J/m², against a bar of 0.45 and 0.54 for predicting no change"}}, "known_limit": "Against measurements of liquid metals on crystals with a gap, this method's works of separation did worse than predicting no change. They are those of ideal, clean faces, and can be many times the measured ones, above all on diamond, SiC and nitrides.", "warnings": ["Only those faces of In₅Cl₉ that have small cells were tried, so it may have one of lower energy.", "Nothing tests how far the two crystals would react in time, or whether this interface could be grown. Other faces, endings or oxygen contents can give very different values."], "caution": "Some of these results are doubtful; see the notes after them.", "substrate": {"formula": "In5Cl9", "space_group": "R-3c", "lattice_lengths_A": [12.215, 12.215, 17.366], "face": "(10-11)", "cells_in_the_ending": 1, "outer_planes_before_relaxing": "InCl, Cl₂ at 1.6 Å, In at 2.1 Å, InCl₂ at 3.0 Å (the cut goes through a plane of InCl₃, and leaves it partly filled, with InCl)", "on_the_relaxed_bare_face": "each element's outermost atom lies at a depth of 0.0 Å for Cl and 0.6 Å for In", "hse06_gap_eV": 3.68, "r2scan_rvv10_gap_without_spin_orbit_coupling_eV": 3.09, "spin_orbit_coupling_included": true, "bare_ionisation_energy_eV": 7.23, "bare_electron_affinity_eV": 3.55}, "film": {"formula": "Hf2S", "space_group": "P6_3/mmc", "lattice_lengths_A": [3.366, 3.366, 11.71], "face": "(0001)", "cells_in_the_ending": 1, "outer_planes_before_relaxing": "Hf, Hf at 2.3 Å", "on_the_relaxed_bare_face": "each element's outermost atom lies at a depth of 0.0 Å for Hf and 4.0 Å for S", "note": "The lattice lengths are the unstrained crystal's, and the bare levels the strained film's.", "bare_work_function_eV": 4.36}, "fit": "8 cells of Hf₂S(0001) on 1 of In₅Cl₉(10-11), with [5-4-10] along [1-10-1], in 82.8 Å² and 104 atoms; the film is strained by +4.8% and +0.7% in the plane and −1.9% along its normal", "values": {"electron_barrier_eV": 0.14, "hole_barrier_eV": 3.54, "work_of_separation_J_per_m2": 2.0, "shortest_distance_across_A": 2.54, "interface_dipole_eV": 0.68}, "standard_errors": {"electron_barrier_eV": 0.2, "hole_barrier_eV": 0.2, "interface_dipole_eV": 0.2}, "definitions": {"electron_barrier_eV": "The substrate's conduction edge less the Fermi level.", "hole_barrier_eV": "The Fermi level less the substrate's valence edge.", "work_of_separation_J_per_m2": "The energy to part the interface into two relaxed slabs, with the film still strained.", "shortest_distance_across_A": "The shortest distance between an atom of the substrate and one of the film.", "interface_dipole_eV": "How far joining raises the film's levels against the substrate's, from where a common vacuum level puts them.", "standard_errors": "Rough allowances for tied endings, a field in a slab, charge in r²SCAN's bands or a semimetal's gap on the k-mesh. They aren't statistical, and leave out the method's own error."}, "search": ["the learned potential PET-MAD, with D3's dispersion, relaxed 64 placings of 4 pairs of endings, and has a work of separation of 1.93 J/m² for this one", "In₅Cl₉ ends, before relaxing and in one cell of its face, in InCl, Cl₂ at 1.6 Å, In at 2.1 Å, InCl₂ at 3.0 Å (the cut goes through a plane of InCl₃, and leaves it partly filled, with InCl)", "Hf₂S ends, before relaxing and in one cell of its face, in Hf, Hf at 2.3 Å"], "other_endings": [], "bonding": "shortest distance across 2.54 Å (Hf–Cl, the film's atom first); contacts within 1.17 times their covalent radii and 0.7 Å of both atoms' shortest: Hf–Cl 10.9 per nm² at 2.54–2.80 Å, Hf–In 6.0 per nm² at 2.86–3.19 Å", "structure": {"cell_A": [[9.124, 0.0, 0.0], [0.947, 9.075, 0.0], [0.0, 0.0, 44.8]], "symbols": "Cl In Cl Cl In Cl In Cl Cl In Cl Cl In Cl Cl In Cl Cl In Cl In Cl Cl In Cl Cl In Cl Cl In Cl Cl In Cl In Cl Cl In Cl Cl In Cl Cl In Cl Cl In Cl In Cl Cl In Cl Cl In Cl S Hf Hf S Hf Hf S Hf Hf S Hf Hf S Hf Hf S Hf Hf S Hf Hf S Hf Hf S Hf Hf S Hf Hf S Hf Hf S Hf Hf S Hf Hf S Hf Hf S Hf Hf S Hf Hf", "substrate_atoms": 56, "positions_from_the_learned_potential_A": [[1.94, 8.44, 6.78], [9.22, 5.99, 7.38], [8.78, 2.61, 8.41], [7.96, 8.54, 8.52], [0.42, 0.36, 8.88], [7.39, 5.33, 9.83], [5.85, 2.31, 10.21], [1.45, 6.86, 9.86], [2.51, 0.91, 10.0], [8.15, 7.38, 10.88], [8.45, 0.59, 11.34], [4.07, 5.15, 11.54], [0.99, 3.64, 11.66], [6.12, 8.45, 11.67], [6.95, 3.34, 13.04], [2.99, 8.05, 12.8], [8.98, 6.53, 13.01], [3.7, 2.03, 13.19], [4.83, 4.35, 13.72], [0.46, 1.79, 14.48], [6.44, 0.3, 14.64], [2.4, 4.78, 14.64], [5.57, 6.4, 14.8], [2.57, 2.32, 15.57], [5.01, 3.2, 16.08], [1.01, 7.57, 16.1], [8.26, 4.69, 16.14], [3.38, 0.11, 16.19], [7.64, 1.59, 17.61], [3.7, 6.09, 17.67], [1.83, 3.21, 17.7], [6.96, 7.58, 17.72], [9.39, 8.46, 18.23], [6.39, 4.38, 19.0], [4.58, 1.41, 19.16], [9.57, 6.0, 19.16], [2.38, 8.99, 19.32], [7.14, 6.43, 20.08], [8.29, 8.75, 20.65], [2.98, 3.86, 20.92], [8.94, 2.76, 20.43], [5.02, 7.39, 20.83], [5.88, 2.22, 22.34], [1.67, 6.97, 22.01], [7.94, 5.58, 22.23], [2.94, 1.26, 24.11], [3.79, 3.29, 23.12], [9.5, 8.77, 24.19], [6.46, 8.49, 23.45], [1.61, 4.53, 24.07], [4.94, 5.07, 24.34], [1.9, 8.35, 26.11], [5.6, 2.15, 26.5], [5.51, 7.63, 26.72], [2.88, 5.39, 26.12], [9.24, 3.02, 26.73], [5.24, 7.59, 38.02], [3.28, 7.24, 36.54], [4.63, 5.74, 34.15], [5.18, 7.65, 32.4], [4.64, 5.72, 30.65], [3.26, 7.27, 28.35], [1.94, 8.72, 38.02], [9.1, 8.37, 36.54], [1.33, 6.87, 34.15], [1.88, 8.8, 32.42], [1.35, 6.87, 30.73], [9.14, 8.21, 28.49], [6.03, 4.19, 38.02], [4.07, 3.84, 36.54], [5.42, 2.34, 34.15], [5.98, 4.27, 32.41], [5.41, 2.35, 30.72], [4.13, 3.71, 28.38], [2.73, 5.32, 38.02], [0.76, 4.97, 36.54], [2.11, 3.47, 34.15], [2.69, 5.37, 32.41], [2.1, 3.47, 30.65], [0.72, 5.02, 28.39], [8.55, 6.46, 38.02], [6.58, 6.1, 36.54], [7.93, 4.61, 34.15], [8.49, 6.53, 32.43], [7.97, 4.63, 30.71], [6.65, 6.07, 28.42], [3.51, 1.92, 38.02], [1.55, 1.57, 36.54], [2.9, 0.07, 34.15], [3.44, 1.98, 32.41], [2.88, 0.06, 30.68], [1.55, 1.52, 28.34], [9.33, 3.05, 38.02], [7.37, 2.7, 36.54], [8.72, 1.2, 34.15], [9.28, 3.11, 32.4], [8.71, 1.2, 30.65], [7.29, 2.82, 28.41], [6.81, 0.78, 38.02], [4.85, 0.43, 36.54], [7.15, 8.01, 34.15], [6.76, 0.85, 32.41], [7.13, 8.01, 30.69], [4.79, 0.52, 28.41]], "relaxed_positions_A": [[1.94, 8.44, 6.78], [9.22, 5.99, 7.38], [8.78, 2.61, 8.41], [7.96, 8.54, 8.52], [0.42, 0.36, 8.88], [7.39, 5.33, 9.83], [5.85, 2.31, 10.21], [1.45, 6.86, 9.86], [2.51, 0.91, 10.0], [8.15, 7.38, 10.88], [8.45, 0.59, 11.34], [4.07, 5.15, 11.54], [0.99, 3.64, 11.66], [6.12, 8.45, 11.67], [6.95, 3.34, 13.04], [2.99, 8.05, 12.8], [8.98, 6.53, 13.01], [3.7, 2.03, 13.19], [4.83, 4.35, 13.72], [0.46, 1.79, 14.48], [6.44, 0.3, 14.64], [2.4, 4.78, 14.64], [5.57, 6.4, 14.8], [2.57, 2.32, 15.57], [5.01, 3.2, 16.08], [1.01, 7.57, 16.1], [8.26, 4.69, 16.14], [3.38, 0.11, 16.19], [7.64, 1.59, 17.61], [3.7, 6.09, 17.67], [1.83, 3.21, 17.7], [6.96, 7.58, 17.72], [9.39, 8.46, 18.23], [6.39, 4.38, 19.0], [4.58, 1.41, 19.16], [9.57, 6.0, 19.16], [2.38, 8.99, 19.32], [7.14, 6.43, 20.08], [8.28, 8.75, 20.6], [2.95, 3.73, 20.83], [8.92, 2.8, 20.45], [5.0, 7.38, 20.76], [5.86, 2.18, 22.19], [1.74, 6.99, 22.2], [7.97, 5.55, 22.2], [3.06, 1.17, 24.1], [3.78, 3.24, 23.07], [9.6, 9.01, 23.88], [6.57, 8.52, 23.5], [1.6, 4.39, 23.96], [4.95, 4.99, 24.3], [1.92, 8.37, 25.87], [6.75, 0.84, 26.71], [5.4, 7.63, 26.7], [2.79, 5.49, 26.02], [9.19, 3.11, 26.7], [5.15, 7.66, 37.98], [3.19, 7.3, 36.49], [4.54, 5.81, 34.1], [5.1, 7.71, 32.37], [4.52, 5.81, 30.62], [3.1, 7.41, 28.29], [1.85, 8.79, 37.98], [9.01, 8.44, 36.49], [1.24, 6.94, 34.1], [1.8, 8.85, 32.38], [1.24, 6.92, 30.69], [9.05, 8.34, 28.36], [5.94, 4.25, 37.98], [3.98, 3.9, 36.49], [5.33, 2.4, 34.1], [5.89, 4.32, 32.38], [5.34, 2.4, 30.7], [4.05, 3.81, 28.39], [2.63, 5.39, 37.98], [0.67, 5.04, 36.49], [2.02, 3.54, 34.1], [2.59, 5.44, 32.38], [2.03, 3.52, 30.64], [0.69, 5.05, 28.36], [8.45, 6.52, 37.98], [6.49, 6.17, 36.49], [7.84, 4.67, 34.1], [8.39, 6.58, 32.39], [7.86, 4.66, 30.68], [6.53, 6.08, 28.37], [3.42, 1.98, 37.98], [1.46, 1.63, 36.49], [2.81, 0.13, 34.1], [3.37, 2.04, 32.39], [2.8, 0.14, 30.66], [1.55, 1.6, 28.29], [9.24, 3.12, 37.98], [7.28, 2.77, 36.49], [8.63, 1.27, 34.1], [9.2, 3.16, 32.38], [8.64, 1.27, 30.6], [7.21, 2.82, 28.36], [6.72, 0.85, 37.98], [4.76, 0.5, 36.49], [7.06, 8.07, 34.1], [6.69, 0.9, 32.38], [7.04, 8.08, 30.63], [4.7, 0.59, 28.34]], "largest_force_eV_per_A": 0.044}, "notes_on_the_results": {"warnings": ["In₅Cl₉'s bare levels, and so the dipole, are those of its partly filled plane, and may be far from a real surface's. So may the line-up, where the crystals hardly bond.", "The Fermi level has reached r²SCAN's own conduction band, whose carriers hold it back, so the barriers are less sure. The edges are read just behind the relaxed atoms.", "The joined cell has rearranged, moving an atom of Cl in In₅Cl₉ by 3.5 Å, and another search could end elsewhere.", "The crystals have begun to react or mix, and the values include that. These atoms have lost at least half of their shortest bonds to their own crystal, and are bonded to the other: 1 In of In₅Cl₉ (from Cl to Hf) and 3 Cl of In₅Cl₉ (from In to Hf)."]}, "run_times": ["structure search with the learned potential PET-MAD and D3 (104 atoms): 303 s on 16 vCPUs (AMD EPYC).", "r²SCAN+rVV10 potentials and edges of a bulk crystal in our DFT code (28 atoms): 14 s on 16 vCPUs (AMD EPYC).", "HSE06 band edges of a bulk crystal in our DFT code (28 atoms): 26 s on 60 vCPUs (Intel Xeon).", "r²SCAN+rVV10 relaxation of a slab in our DFT code, 3 runs (48 to 104 atoms): 63 to 429 s each on 16 vCPUs (AMD EPYC, Intel Xeon).", "r²SCAN+rVV10 single point of a slab in our DFT code, 3 runs (48 to 104 atoms): 50 to 499 s each on 16 vCPUs (AMD EPYC, Intel Xeon)."]}